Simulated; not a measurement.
{"formula": "Fr3Al2H9", "space_group": "P6_3/mmc", "property": "Bader charges", "method": {"name": "r²SCAN, with Bader's analysis of the density", "program": "our DFT code", "known_error": "In our tests on over 100 crystals, our DFT code's and VASP's mean charges of an element differed by 0.01 e in the median, and by about 0.3 e at most, in perchlorates, where our DFT code's match a calculation with all the electrons."}, "notes": ["A Bader charge is not an oxidation state: in a salt it's usually smaller, and in an alloy it also counts how the atoms share the space.", "Our own script averages the atoms' charges, and gives any maximum of the density on a bond between two like atoms of a non-metal or metalloid to those atoms.", "The values leave out spin–orbit coupling.", "The remaining notes are on the crystal's structure and ground state.", "Nearly all the compounds of Fr from which the hull is built are copies of like elements' compounds, so a missing competing phase is likelier than usual.", "The gap in r²SCAN is typically 20 to 30% too narrow, by our tests."], "structure": {"cell": {"a": 6.409, "c": 14.974}, "sites": [["Fr", "2b", 0, 0, 0.25], ["Fr", "4f", "1/3", "2/3", 0.0836], ["Al", "4f", "1/3", "2/3", 0.6635], ["H", "6h", 0.5473, 0.0946, 0.25], ["H", "12k", 0.2011, 0.4022, 0.6082]], "relaxed_in": "r²SCAN", "starting_structure": "a guess, made by putting other elements into another crystal's structure, with its cell estimated from like compounds, by learned potentials and a fit to DFT's volumes"}, "values": {"mean_charges_e": {"Fr": 0.83, "Al": 2.34, "H": -0.8}, "mean_basin_volumes_Å3": {"Fr": 42.4, "Al": 4.7, "H": 13.5}}, "ground_state": {"method": "r²SCAN", "program": "our DFT code", "energy_above_hull_meV_per_atom": 0, "magnetic_order": "none"}, "notes_on_the_results": {"notes": ["The basins leave out 3% of the cell, where the density is under 0.001 electrons per bohr³."]}, "run_times": {"this_property": ["Our DFT code, r²SCAN single point with Bader charges (28 atoms, 108 k-points): 29 s on 4 vCPUs (Intel Xeon)."]}}